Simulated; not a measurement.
{"subject": "Segregation of Ti to the Σ5 (310)[001] symmetric tilt boundary of Ir (fcc)", "series": ["Guests at the Σ5 (310)[001] symmetric tilt boundary of Ir (fcc), in which the guest changes", "Ti at the grain boundaries of Ir (fcc), in which the boundary changes", "Ti at the Σ5 (310)[001] symmetric tilt boundary of fcc metals, in which the host changes"], "method": "Plane-wave PAW r²SCAN, at a cutoff of 570 eV, with no spin–orbit coupling, zero-point energy or entropy. The periodic cell has 176 sites and one guest for every 0.94 nm² of the boundary, 9.8 Å from its images. Its size is fixed, and its second boundary, whose atoms are held, is 13.8 Å away. The learned potential PET-MAD proposed forms at the boundary from 21 starts. r²SCAN relaxed 6 of those forms, mostly the likeliest to be lowest. The perfect crystal, in a cell of 108 sites, was searched likewise. The starts had the guest both on sites and in holes, and an atom that it replaces goes to the perfect crystal. A guest beside a vacancy wasn't tried, and a large one may lie lower there. Relaxations ran to 0.015 eV/Å, looser than the program's default, on 4 k-points with a Gaussian smearing of 0.25 eV. Each energy is a single point on 23 k-points, at a smearing of 0.15 eV, with a search for lower electronic states, extrapolated to no smearing. In those the program solves a few k-points and interpolates to the rest, which isn't its default, and the search's trials take a coarser mesh. The other cells' meshes are about as dense. The other methods are such single points on r²SCAN's lowest structures, scaled to their own volume of Ir: PBEsol (330 eV, lengths × 0.9959) and RPBE (330 eV, lengths × 1.011). Neighbours are an element's atoms up to 1.25 times as far as its nearest. A segregation energy is a form's energy less that of the guest's lowest form in the perfect crystal, so a negative one means that the boundary binds it. Whether the guest would dissolve or precipitate isn't tested.", "known_errors": "In our tests on 14 cases in metals, twice the area moved the lowest segregation energy by 0.04 eV on average (6% of the mean size, and at most 0.20 eV), and the change in the work of separation by 0.05 eV on average (5% of the mean size, and at most 0.39 eV). Harder searches on other potentials found a form over 0.05 eV lower, in the bulk or at the boundary, in none of 40 random cases, and on the faces in 1 of 40.", "lab_check": "This sort missed its lab check, of segregation energies in metals. Differences between guests' enthalpies in one metal were off by 0.43 eV, or 139% of their measured size. The median of three of our higher-energy boundaries stood for a polycrystal. Ours is the lowest site's energy at 0 K, while a measurement is made hot, and averages over many sites.", "clean_boundary": {"method": "r²SCAN", "crystal": "fcc", "sigma": 5, "disorientation_deg": 36.87, "energy_J_m2": 1.66, "excess_volume_A": 0.41, "work_of_separation_J_m2": 5.01, "roomiest_hole_radius_A": 2.13, "roomiest_hole_radius_in_the_bulk_A": 1.92, "repeat_in_coincidence_cells": 1, "found_by": "A search of 1,660 trials on interatomic potentials, ranked by the learned PET-MAD, varied the grains' slide, the boundary's number of atoms and its repeat, at the crystal's composition. r²SCAN relaxed the lowest candidates, and this is the lowest of those that ended soundly, or the simplest that ties with it."}, "in_the_perfect_crystal": [{"form": "in place of Ir", "r²SCAN": {"site_without_the_guest": {"neighbours": "12 Ir at a mean 2.72 Å", "Voronoi_volume_A3": 14.2}, "guest_to_neighbours_A": {"Ir": [2.7, 2.7, 2.7, 2.7, 2.7, 2.7, 2.7, 2.71, 2.71, 2.71, 2.71, 2.71]}, "guest_Voronoi_volume_A3": 14.0, "largest_move_of_the_host_A": 0.03, "guest_Bader_charge_e": 1.62}}], "at_the_boundary": [{"form": "in place of Ir, 3.5 Å from the plane (the tightest site)", "such_places_per_nm2": 8.56, "r²SCAN": {"site_without_the_guest": {"neighbours": "12 Ir at a mean 2.71 Å", "Voronoi_volume_A3": 14.1}, "guest_to_neighbours_A": {"Ir": [2.61, 2.61, 2.67, 2.69, 2.7, 2.7, 2.73, 2.73, 2.76, 2.78, 2.78, 2.8]}, "guest_Voronoi_volume_A3": 14.1, "largest_move_of_the_host_A": 0.05, "guest_Bader_charge_e": 1.63, "segregation_energy_eV": -0.24}}, {"form": "in place of Ir, 1.1 Å from the plane (the roomiest site)", "such_places_per_nm2": 8.56, "r²SCAN": {"site_without_the_guest": {"neighbours": "10 Ir at a mean 2.75 Å", "Voronoi_volume_A3": 16.6}, "guest_to_neighbours_A": {"Ir": [2.71, 2.71, 2.76, 2.76, 2.77, 2.83, 2.83, 2.89, 2.9, 2.97, 3.18]}, "guest_Voronoi_volume_A3": 17.1, "largest_move_of_the_host_A": 0.08, "guest_Bader_charge_e": 1.64, "segregation_energy_eV": -0.03}}, {"form": "in place of Ir, 2.3 Å from the plane", "such_places_per_nm2": 8.56, "r²SCAN": {"site_without_the_guest": {"neighbours": "11 Ir at a mean 2.70 Å", "Voronoi_volume_A3": 14.8}, "guest_to_neighbours_A": {"Ir": [2.57, 2.58, 2.69, 2.69, 2.7, 2.7, 2.7, 2.79, 2.82, 2.84, 2.84]}, "guest_Voronoi_volume_A3": 14.9, "largest_move_of_the_host_A": 0.06, "guest_Bader_charge_e": 1.63, "segregation_energy_eV": -0.02}}, {"form": "in place of Ir, 2.9 Å from the plane", "such_places_per_nm2": 8.56, "r²SCAN": {"site_without_the_guest": {"neighbours": "12 Ir at a mean 2.71 Å", "Voronoi_volume_A3": 14.2}, "guest_to_neighbours_A": {"Ir": [2.66, 2.67, 2.67, 2.67, 2.69, 2.69, 2.72, 2.72, 2.72, 2.73, 2.73, 2.75]}, "guest_Voronoi_volume_A3": 13.9, "largest_move_of_the_host_A": 0.04, "guest_Bader_charge_e": 1.61, "segregation_energy_eV": 0.12}}, {"form": "in place of Ir, 1.8 Å from the plane", "such_places_per_nm2": 8.56, "r²SCAN": {"site_without_the_guest": {"neighbours": "10 Ir at a mean 2.67 Å", "Voronoi_volume_A3": 14.9}, "guest_to_neighbours_A": {"Ir": [2.45, 2.6, 2.67, 2.67, 2.71, 2.71, 2.72, 2.74, 2.75, 2.75]}, "guest_Voronoi_volume_A3": 15.0, "largest_move_of_the_host_A": 0.05, "guest_Bader_charge_e": 1.61, "segregation_energy_eV": 0.26}}, {"form": "in place of Ir, 0.6 Å from the plane", "such_places_per_nm2": 8.56, "r²SCAN": {"site_without_the_guest": {"neighbours": "9 Ir at a mean 2.68 Å", "Voronoi_volume_A3": 15.4}, "guest_to_neighbours_A": {"Ir": [2.45, 2.62, 2.62, 2.67, 2.72, 2.75, 2.75, 2.84, 2.84]}, "guest_Voronoi_volume_A3": 15.5, "largest_move_of_the_host_A": 0.07, "guest_Bader_charge_e": 1.59, "segregation_energy_eV": 0.68}}], "lowest_form": {"segregation_energy_eV": {"r²SCAN": -0.24, "PBEsol": -0.22, "RPBE": -0.21}, "agreement": "The methods agree on the sign. In r²SCAN, PBEsol and RPBE the boundary binds the guest. They span 0.03 eV, or 12% of the largest."}, "cohesion": {"method": "The cell is parted at the weakest cut that was found for the clean boundary (others may be as weak) by 13 Å of vacuum, with a dipole correction, and relaxed. The change in the work of separation is the guest's energy on the faces less that in its lowest form at the boundary (Rice and Wang's measure), so a positive one strengthens it and a negative one embrittles it. This is ideal brittle parting, with no plasticity, and it matters only as far as the guest gathers there. r²SCAN relaxed 3 of the potential's forms on the faces. Some places that would also draw an added Ir atom out of the perfect crystal aren't counted for an added guest.", "lab_check": "This sort passed its lab check, of the sign of a guest's effect on cohesion in metals. Most of those measurements are loose, and the size of the change is unchecked.", "with_the_guest_in_its_lowest_form_on_or_just_under_either_face": {"form": "in place of Ir, 2.2 Å beneath the outermost plane of a face", "r²SCAN": {"site_without_the_guest": {"neighbours": "12 Ir at a mean 2.70 Å", "Voronoi_volume_A3": 13.9}, "guest_to_neighbours_A": {"Ir": [2.5, 2.6, 2.6, 2.68, 2.72, 2.72, 2.73, 2.73, 2.73, 2.74, 2.74, 2.75]}, "guest_Voronoi_volume_A3": 13.7, "largest_move_of_the_host_A": 0.08, "guest_Bader_charge_e": 1.62, "change_in_work_function_eV": -0.03, "segregation_energy_eV": -0.3}, "change_in_work_of_separation_eV_per_guest": {"r²SCAN": -0.06, "PBEsol": -0.06, "RPBE": -0.07}, "at_this_coverage": {"r²SCAN": {"J_m2": -0.01, "percent_of_the_clean_work": -0.2}}, "agreement": "The methods agree on the sign. In r²SCAN, PBEsol and RPBE it lowers the work of separation of the boundary. They span 0.01 eV, or 14% of the largest."}, "with_the_guest_left_where_that_cut_finds_it": "That cut misses the guest, which stays 2.8 Å under a face."}, "structure": {"about": "The lowest form at the boundary, relaxed in r²SCAN, in Å, from the guest outwards. The boundary is normal to z.", "cell": [[7.69, 6.079, 0.0], [-7.69, 6.079, 0.0], [0.0, 0.0, 27.56]], "atoms": "Ti 0.00 0.00 0.00; Ir 1.95 0.60 1.63; Ir -1.95 0.60 1.63; Ir 0.00 -1.24 2.37; Ir 1.91 -1.83 0.52; Ir -1.91 -1.83 0.53; Ir 0.00 2.46 1.10; Ir -1.90 1.81 -0.75; Ir 1.90 1.81 -0.75; Ir 0.00 -2.43 -1.31; Ir -1.92 -0.61 -1.91; Ir 1.92 -0.61 -1.91; Ir 0.00 1.19 -2.53; Ir 0.00 -3.62 1.12; Ir -3.83 0.01 -0.11; Ir 3.83 0.01 -0.11; Ir 0.00 3.62 -1.32; Ir 0.00 -1.23 -3.73; Ir -1.92 -0.11 4.03; Ir 1.92 -0.10 4.03; Ir -1.91 2.94 2.85; Ir 1.91 2.94 2.85; Ir 1.94 -3.15 2.85; Ir -1.94 -3.15 2.85; Ir -3.85 -1.22 2.35; Ir 3.85 -1.22 2.35; Ir 3.82 2.43 1.13; Ir -3.83 2.44 1.13; Ir -1.92 4.24 0.53; Ir 1.92 4.24 0.53; Ir -3.83 -2.43 -1.32; Ir 3.83 -2.43 -1.32; Ir -1.92 -4.25 -0.75; Ir 1.93 -4.25 -0.75; Ir -3.84 1.21 -2.53; Ir 3.84 1.21 -2.53; Ir -1.92 -3.03 -3.16; Ir 1.92 -3.03 -3.16; Ir -1.92 3.04 -3.16; Ir 1.92 3.04 -3.16; Ir -1.92 0.60 -4.36; Ir 1.92 0.60 -4.36; Ir 0.00 1.83 4.53; Ir 0.00 4.91 2.38; Ir 0.00 -4.89 -2.55; Ir -3.85 -1.24 -3.75; Ir 3.86 -1.24 -3.75; Ir 0.00 2.43 -5.00; Ir 0.00 -0.59 5.76; Ir 5.76 0.60 1.62; Ir -5.76 0.60 1.62; Ir 0.00 -6.07 -0.10; Ir 1.92 -2.44 5.25; Ir -1.92 -2.44 5.25; Ir -5.76 -0.62 -1.92; Ir 5.76 -0.61 -1.92; Ir 0.00 4.84 -3.74; Ir 0.00 -0.02 -6.15; Ir 0.00 -3.66 -4.98; Ir -1.92 -1.83 -5.58; Ir 1.92 -1.83 -5.58; Ir 0.00 -4.25 4.53; Ir -3.84 1.83 4.53; Ir 3.84 1.83 4.53; Ir -1.92 3.64 5.25; Ir 1.92 3.64 5.25; Ir -3.84 2.42 -4.98; Ir 3.85 2.42 -4.98; Ir -1.92 1.20 6.35; Ir 1.92 1.20 6.35; Ir -3.84 -0.59 5.75; Ir 3.85 -0.59 5.75; Ir -5.77 -0.10 4.03; Ir 5.77 -0.10 4.03; Ir -5.77 0.60 -4.36; Ir -3.84 -0.01 -6.16; Ir 3.84 -0.01 -6.16; Ir 5.77 0.60 -4.37; Ir -1.93 4.25 -5.58; Ir 1.93 4.26 -5.58; Ir -1.92 1.80 -6.80; Ir 1.92 1.80 -6.80; Ir 0.00 -3.03 6.98; Ir 0.00 3.06 6.98; Ir 0.00 -2.43 -7.43; Ir 0.00 5.49 5.75; Ir -1.92 -1.21 7.63; Ir 1.93 -1.21 7.63; Ir 0.00 0.60 8.20; Ir -1.92 -4.28 -6.80; Ir 1.92 -4.28 -6.80; Ir 0.00 3.65 -7.42; Ir -1.92 -0.63 -8.03; Ir 1.93 -0.63 -8.03; Ir -3.84 -3.02 6.98; Ir 3.85 -3.02 6.98; Ir 0.00 1.21 -8.53; Ir 0.00 6.07 -6.15; Ir 5.77 1.20 6.35; Ir -5.77 1.20 6.35; Ir -3.84 -2.43 -7.43; Ir 3.85 -2.43 -7.43; Ir -3.84 0.60 8.19; Ir 3.85 0.60 8.19; Ir -1.92 2.43 8.80; Ir 1.92 2.43 8.80; Ir -3.84 1.21 -8.53; Ir 3.85 1.21 -8.53; Ir 0.00 -1.83 9.41; Ir -5.76 -1.21 7.63; Ir 5.77 -1.21 7.63; Ir 1.92 -3.65 8.80; Ir -1.92 -3.65 8.80; Ir 0.00 -1.12 -9.75; Ir 0.00 -4.86 -8.53; Ir 0.00 -5.48 8.19; Ir -5.76 -0.63 -8.03; Ir 5.77 -0.63 -8.02; Ir -1.92 3.02 -9.25; Ir 1.93 3.02 -9.25; Ir -1.92 -3.06 -9.25; Ir 1.93 -3.06 -9.25; Ir -1.92 0.01 10.04; Ir 1.92 0.01 10.04; Ir 0.00 4.25 9.42; Ir -3.84 -1.83 9.42; Ir 3.85 -1.83 9.42; Ir -3.84 -1.13 -9.75; Ir 3.85 -1.12 -9.75; Ir 0.00 1.80 10.61; Ir 0.00 4.95 -9.75; Ir 0.00 1.91 -10.93; Ir -3.84 1.80 10.61; Ir 3.85 1.80 10.61; Ir 0.00 -4.28 10.61; Ir -5.77 0.01 10.04; Ir 5.77 0.01 10.04; Ir -1.92 -0.02 -11.43; Ir 1.93 -0.02 -11.43; Ir -1.92 -2.43 11.24; Ir 1.92 -2.43 11.24; Ir 0.00 -4.16 -10.93; Ir -3.84 1.91 -10.93; Ir 3.85 1.91 -10.93; Ir 0.00 -0.62 11.86; Ir -1.92 3.65 11.24; Ir 1.92 3.65 11.24; Ir 0.00 -1.83 -12.15; Ir -3.84 -0.62 11.86; Ir 3.85 -0.62 11.86; Ir -1.92 1.21 12.46; Ir 1.93 1.21 12.46; Ir -5.76 -0.02 -11.43; Ir 5.77 -0.02 -11.43; Ir -3.84 -1.83 -12.15; Ir 0.00 4.25 -12.15; Ir 3.85 -1.83 -12.15; Ir -1.92 2.41 -12.66; Ir 1.93 2.41 -12.66; Ir 0.00 5.46 11.86; Ir 0.00 0.61 -13.26; Ir -1.92 -3.67 -12.66; Ir 1.93 -3.67 -12.66; Ir 0.00 3.03 13.03; Ir 0.00 -3.05 13.03; Ir -5.76 1.21 12.46; Ir 5.77 1.21 12.46; Ir -3.84 0.61 -13.26; Ir 3.85 0.61 -13.26; Ir -1.92 -1.24 13.68; Ir 1.93 -1.24 13.68; Ir -3.84 3.03 13.03; Ir 3.85 3.03 13.03; Ir 0.00 -5.47 -13.26; Ir -5.76 -1.24 13.68; Ir 5.77 -1.24 13.68"}, "run_times": ["relaxations with the learned potential PET-MAD, which propose the guest's sites, 3 runs (108 to 176 atoms): 185 to 218 s each on 16 vCPUs (AMD EPYC).", "r²SCAN relaxation, 4 runs (108 to 109 atoms): 135 to 568 s each on 8 vCPUs (AMD EPYC).", "r²SCAN single point, with a search for lower electronic states, in the DFT code (108 atoms): 302 s on 16 vCPUs (AMD EPYC).", "r²SCAN single point, with a search for lower electronic states, in the DFT code, 3 runs (108 to 176 atoms): 42 to 105 s each on one H200.", "PBEsol stresses of the perfect crystal, for its lattice, in the DFT code (1 atoms): 5 s on 16 vCPUs (AMD EPYC).", "PBEsol single point, with a search for lower electronic states, in the DFT code, 2 runs (108 atoms): 139 to 231 s each on 8 vCPUs (AMD EPYC).", "RPBE stresses of the perfect crystal, for its lattice, in the DFT code (1 atoms): 5 s on 16 vCPUs (AMD EPYC).", "RPBE single point, with a search for lower electronic states, in the DFT code, 2 runs (108 atoms): 145 to 253 s each on 8 vCPUs (AMD EPYC).", "r²SCAN relaxation (176 atoms): 16 s on one H100.", "r²SCAN relaxation, 7 runs (176 atoms): 284 to 682 s each on 16 vCPUs (AMD EPYC, Intel Xeon 6975P-C).", "r²SCAN single point, with a search for lower electronic states, in the DFT code, 6 runs (176 atoms): 1,006 to 2,832 s each on 32 vCPUs (AMD EPYC 9755, Intel Xeon).", "PBEsol single point, with a search for lower electronic states, in the DFT code, 2 runs (176 atoms): 718 to 856 s each on 16 vCPUs (AMD EPYC, Intel Xeon).", "PBEsol single point, with a search for lower electronic states, in the DFT code (176 atoms): 29 s on one H200.", "RPBE single point, with a search for lower electronic states, in the DFT code, 2 runs (176 atoms): 923 to 926 s each on 16 vCPUs (AMD EPYC, Intel Xeon).", "RPBE single point, with a search for lower electronic states, in the DFT code (176 atoms): 31 s on one H200.", "r²SCAN relaxation (176 atoms): 18 s on one H200.", "r²SCAN relaxation, 4 runs (176 atoms): 229 to 779 s each on 32 vCPUs (AMD EPYC, Intel Xeon).", "r²SCAN single point, with a search for lower electronic states, in the DFT code, 2 runs (176 atoms): 123 to 127 s each on one H100.", "PBEsol single point, with a search for lower electronic states, in the DFT code, 2 runs (176 atoms): 35 to 39 s each on one H100.", "RPBE single point, with a search for lower electronic states, in the DFT code, 2 runs (176 atoms): 39 s each on one H100."]}